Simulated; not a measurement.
{"formula": "Ba8AgAs5", "space_group": "I-4", "property": "magnetic ground state among collinear orders", "method": {"name": "r²SCAN+rVV10", "program": "dft", "known_error": "On insulators without a U in our tests, it told rightly whether a magnet has a net moment or is an antiferromagnet in 124 of 135, missed measured ordered moments by 0.4 μB on average, and gave an order to 9 of 22 that really have none. Its competing phases and elements may have used any of our builds. Put on one zero, their energies agreed within 0.13 meV per atom in nine of ten, but about one magnetic run in fifty ended in another state."}, "notes": ["The gap in r²SCAN+rVV10 is typically 20 to 30% too narrow, by our tests."], "structure": {"cell": {"a": 9.985, "c": 9.905}, "sites": [["Ba", "8g", 0.0687, 0.1876, 0.3142], ["Ba", "8g", 0.0787, 0.3341, 0.9436], ["Ag", "2a", 0, 0, 0], ["As", "2c", 0, 0.5, 0.25], ["As", "8g", 0.1314, 0.254, 0.6269]], "relaxed_in": "r²SCAN+rVV10", "starting_structure": "a guess, made by putting other elements into another crystal's structure, and relaxing or resizing it with learned potentials"}, "values": {"magnetic_order": "none", "kind_of_order_is_decided_in_this_method": true, "net_moment_μB_per_formula_unit": 0.0}, "ground_state": {"method": "r²SCAN+rVV10", "program": "dft", "energy_above_hull_meV_per_atom": 0}, "notes_on_the_results": {"notes": ["No moments survive from a start with parallel spins."]}}